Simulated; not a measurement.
{"formula": "CuZnF5", "space_group": "C2/c", "property": "lattice thermal conductivity", "of": {"temperature_K": 300}, "method": {"name": "harmonic phonons by finite displacements in r²SCAN", "program": "Our DFT code for the forces and phonopy 4.13 for the interpolation, with our own scripts for the force constants and sums", "known_error": "In our tests of r²SCAN, 11 of 136 crystals with a measured structure had an imaginary mode, and in 7 crystals whose lowest mode was at 20i to 73i cm⁻¹, VASP's lay within 9 cm⁻¹ of it."}, "notes": ["Its magnetic state has less symmetry than its space group, as has any distortion that comes with it, which can split modes, and where it makes two kinds of one named point, the softer is listed.", "Wavevectors q are in the reciprocal axes of the conventional cell.", "The remaining notes are on the crystal's structure and ground state.", "r²SCAN can choose the wrong magnetic order, or give one to a crystal that really has none."], "caution": "Some of these results are doubtful; see the notes after them.", "structure": {"cell": {"a": 8.291, "b": 6.092, "c": 7.221, "beta": 115.63}, "sites": [["Cu", "4a", 0, 0, 0], ["Zn", "4e", 0, 0.4706, 0.25], ["F", "4e", 0, 0.0938, 0.25], ["F", "8f", 0.026, 0.3019, 0.9673], ["F", "8f", 0.2468, 0.0465, 0.6349]], "relaxed_in": "r²SCAN", "starting_structure": "a guess, made by putting other elements into another crystal's structure, and relaxing or resizing it with learned potentials"}, "values": {"conductivity_W_per_m_K": null}, "ground_state": {"method": "r²SCAN", "program": "our DFT code", "energy_above_hull_meV_per_atom": 41, "magnetic_order": "antiferromagnetic"}, "notes_on_the_results": {"notes": ["No conductivity was calculated, since the Boltzmann equation needs every phonon to be real.", "There are imaginary modes at 1 of the 8 wavevectors that were calculated. The lowest calculated mode is 28i cm⁻¹ at q = (1/2, 1/2, 0). It has 99% of its kinetic energy on F. F moves furthest. So the crystal would distort at 0 K, unless zero-point motion prevents it. Heat can make such a structure stable, which harmonic phonons can't show.", "The remaining notes are on the crystal's structure and ground state.", "In its magnetic order, a distortion strains the crystal by up to 1.2% and shifts atoms by up to 0.09 Å, which is averaged out in the structure that is given.", "Without a U, the gap in r²SCAN of a compound with moments on an open d shell can be several times too narrow."]}, "run_times": {"this_property": ["Our DFT code, r²SCAN single point, 207 runs (spin-polarised): from 14 s (28 atoms, 72 k-points) to 2.4 min (56 atoms, 36 k-points) on 16 vCPUs, summing to 3.1 h.", "Our DFT code, PBEsol+U single point, 3 runs (28 atoms, spin-polarised): from 5 s (30 k-points) to 24 s (140 k-points) on 16 vCPUs, summing to 47 s.", "Our DFT code, PBEsol+U relaxation (28 atoms, 64 k-points, spin-polarised, 7 steps): 41 s on 16 vCPUs (Intel Xeon).", "Our DFT code, PBEsol+U single point with band energies, 2 runs (28 atoms, 140 k-points, spin-polarised): 29 s (bands at 14 k-points) and 88 s (bands at 236 k-points) on 16 vCPUs (Intel Xeon).", "Our DFT code, PBEsol+U DFPT permittivity and Born charges with their ground state (28 atoms, 140 k-points, further k-points of its own for the field's response, spin-polarised): 7.8 min on 16 vCPUs (Intel Xeon).", "phonopy, phonon spectrum and thermal properties from given force constants (14 atoms): 7 s on 4 vCPUs (AMD EPYC).", "phonopy, phonon density of states from given force constants (14 atoms): 4 s on 4 vCPUs (AMD EPYC).", "Together these used 53 vCPU-hours."]}}